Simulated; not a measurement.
{"material": "P4₂/nmc HfO₂(100) on F-43m GaN(110)", "family": "junctions of semiconductors and insulators", "design": {"substrate": "GaN F-43m", "film": "HfO2 P4_2/nmc", "fit": 1}, "method": "One abrupt interface between two stoichiometric slabs in vacuum, at 0 K, with the film strained to the substrate. Indices are on the axes of each space group's standard setting. Each crystal was relaxed beforehand in r²SCAN+rVV10 in VASP. The learned potential PET-MAD ranked its faces and endings, and with D3 chose the arrangement, and but for magnetic metals and some other magnets set the film's thinning and inner displacements and each slab's far face, which DFT holds as they are. r²SCAN+rVV10 in our DFT code (PAW, 480 eV, dipole correction) relaxed up to 6 Å on each side of the interface, and the same atoms of each slab alone, for up to three pairs of endings. The values are those of the pair with the highest work of separation less the cost of its two cuts, which is the potential's less what the bare slabs gain in DFT. Band edges are those of the unstrained bulk crystals in HSE06, plus any spin–orbit shift from r²SCAN in VASP, lined up by the atoms' potentials in each slab's middle, and followed to the interface along any field there.", "check_against_measurements": {"summary": "The valence offsets were compared with published measurements on 103 pairs, whatever face was measured, and the conduction offsets on 40, many of them derived from measured gaps. They were 0.91 and 0.93 eV off (root mean square). Half of the valence offsets were within 0.38 eV, but 19 missed by over 1 eV, and the worst by 3.9 eV. Sorted afterwards, those with a face that is said to be made neutral by a partly filled plane, or with a warning of a field, did no better than predicting no change, and those with a gap of over 6 eV were about 1.2 eV off. The work and the dipole are unchecked. About a fifth of the library was added after this comparison: most of its magnets, ordered alloys and semimetals, every crystal of over 24 atoms, and those with Pr, Nd or a noble gas.", "properties": {"valence offset": {"bar": "missed, with a mean error in a change of 0.92 eV, against a bar of 0.35 and 1.76 for predicting no change", "least_change_taken_as_resolved": "0.95 eV"}, "conduction offset": {"bar": "missed, with a mean error in a change of 0.70 eV, against a bar of 0.35 and 1.42 for predicting no change", "least_change_taken_as_resolved": "0.95 eV"}}}, "known_limit": "Our DFT code often warns that a k-mesh, which is shifted off Γ, lacks the crystal's symmetry. For 107 bulk crystals with that warning, the HSE06 gaps were within 0.1 eV of VASP's. Its effect on the slabs is untested.", "warnings": ["Nothing tests how far the two crystals would react in time, or whether this interface could be grown. Other faces, endings or oxygen contents can give very different values."], "substrate": {"formula": "GaN", "space_group": "F-43m", "lattice_lengths_A": [4.497, 4.497, 4.497], "face": "(110)", "cells_in_the_ending": 1, "outer_planes_before_relaxing": "GaN, GaN at 1.6 Å", "on_the_relaxed_bare_face": "each element's outermost atom lies at a depth of 0.0 Å for N and 0.2 Å for Ga", "hse06_gap_eV": 3.0, "r2scan_rvv10_gap_without_spin_orbit_coupling_eV": 2.14, "spin_orbit_coupling_included": true, "bare_ionisation_energy_eV": 6.66, "bare_electron_affinity_eV": 3.66}, "film": {"formula": "HfO2", "space_group": "P4_2/nmc", "lattice_lengths_A": [3.564, 3.564, 5.152], "face": "(100)", "cells_in_the_ending": 1, "outer_planes_before_relaxing": "HfO₂, HfO₂ at 1.8 Å", "on_the_relaxed_bare_face": "each element's outermost atom lies at a depth of 0.0 Å for O and 0.3 Å for Hf", "note": "The lattice lengths are the unstrained crystal's, and the bare levels the strained film's.", "hse06_gap_eV": 6.3, "r2scan_rvv10_gap_without_spin_orbit_coupling_eV": 5.16, "spin_orbit_coupling_included": true, "bare_ionisation_energy_eV": 7.03, "bare_electron_affinity_eV": 0.72}, "fit": "3 cells of HfO₂(100) on 4 of GaN(110), with [011] along [1-10], in 57.2 Å² and 195 atoms; the film is strained by +3.0% and +0.8% in the plane and −1.6% along its normal", "values": {"valence_offset_eV": -1.29, "conduction_offset_eV": 2.01, "work_of_separation_J_per_m2": 1.93, "shortest_distance_across_A": 1.87, "interface_dipole_eV": -0.93, "alignment": "straddling (type I), with the lower conduction edge in GaN and the higher valence edge in GaN"}, "standard_errors": {}, "definitions": {"valence_offset_eV": "The film's valence edge less the substrate's.", "conduction_offset_eV": "The film's conduction edge less the substrate's.", "work_of_separation_J_per_m2": "The energy to part the interface into two relaxed slabs, with the film still strained.", "shortest_distance_across_A": "The shortest distance between an atom of the substrate and one of the film.", "interface_dipole_eV": "How far joining raises the film's levels against the substrate's, from where a common vacuum level puts them."}, "search": ["the learned potential PET-MAD, with D3's dispersion, relaxed 32 placings, and has a work of separation of 1.84 J/m² for this one", "GaN ends, before relaxing and in one cell of its face, in GaN, GaN at 1.6 Å", "HfO₂ ends, before relaxing and in one cell of its face, in HfO₂, HfO₂ at 1.8 Å"], "other_endings": [], "bonding": "shortest distance across 1.87 Å (O–Ga, the film's atom first); contacts within 1.17 times their covalent radii and 0.7 Å of both atoms' shortest: O–Ga 7.0 per nm² at 1.87–1.99 Å, Hf–N 7.0 per nm² at 2.24–2.50 Å", "structure": {"cell_A": [[6.359, 0.0, 0.0], [0.0, 8.993, 0.0], [0.0, 0.0, 50.4]], "symbols": "Ga N Ga N Ga N Ga N Ga N Ga N Ga N Ga N Ga N Ga N Ga N Ga N Ga N Ga N Ga N Ga N Ga N Ga N Ga N Ga N Ga N Ga N Ga N Ga N Ga N Ga N Ga N Ga N Ga N Ga N Ga N Ga N Ga N Ga N Ga N Ga N Ga N Ga N Ga N Ga N Ga N Ga N Ga N Ga N Ga N Ga N Ga N Ga N Hf O O Hf O O Hf O O Hf O O Hf O O Hf O O Hf O O Hf O O Hf O O Hf O O Hf O O Hf O O Hf O O Hf O O Hf O O Hf O O Hf O O Hf O O Hf O O Hf O O Hf O O Hf O O Hf O O Hf O O Hf O O Hf O O Hf O O Hf O O Hf O O Hf O O Hf O O Hf O O Hf O O", "substrate_atoms": 96, "positions_from_the_learned_potential_A": [[1.59, 2.47, 6.9], [3.18, 3.36, 6.67], [0.0, 0.02, 8.23], [1.59, 1.12, 8.27], [1.59, 2.26, 9.88], [0.0, 3.38, 9.86], [0.0, 0.0, 11.45], [1.59, 1.12, 11.45], [1.59, 2.25, 13.04], [0.0, 3.37, 13.04], [3.18, 0.0, 14.63], [1.59, 1.12, 14.63], [1.59, 2.25, 16.22], [3.18, 3.37, 16.22], [0.0, 0.0, 17.81], [1.59, 1.12, 17.81], [1.59, 2.25, 19.39], [6.36, 3.37, 19.39], [0.03, 8.99, 20.93], [1.58, 1.15, 20.99], [1.51, 2.25, 22.62], [6.32, 3.41, 22.53], [6.29, 8.8, 23.99], [1.35, 1.09, 24.17], [1.59, 6.96, 6.9], [3.18, 7.86, 6.67], [0.0, 4.51, 8.23], [1.59, 5.61, 8.27], [1.59, 6.75, 9.88], [0.0, 7.88, 9.86], [0.0, 4.5, 11.45], [1.59, 5.62, 11.45], [1.59, 6.74, 13.04], [0.0, 7.87, 13.04], [3.18, 4.5, 14.63], [1.59, 5.62, 14.63], [1.59, 6.74, 16.22], [3.18, 7.87, 16.22], [0.0, 4.5, 17.81], [1.59, 5.62, 17.81], [1.6, 6.74, 19.41], [0.0, 7.85, 19.37], [6.36, 4.53, 20.95], [1.61, 5.62, 21.0], [1.64, 6.7, 22.65], [0.03, 7.77, 22.44], [6.28, 4.64, 24.01], [1.64, 5.41, 24.14], [4.77, 2.47, 6.9], [0.0, 3.36, 6.67], [3.18, 0.02, 8.23], [4.77, 1.12, 8.27], [4.77, 2.26, 9.88], [3.18, 3.38, 9.86], [3.18, 0.0, 11.45], [4.77, 1.12, 11.45], [4.77, 2.25, 13.04], [3.18, 3.37, 13.04], [6.36, 0.0, 14.63], [4.77, 1.12, 14.63], [4.77, 2.25, 16.22], [6.36, 3.37, 16.22], [3.18, 0.0, 17.81], [4.77, 1.12, 17.81], [4.77, 2.24, 19.4], [3.18, 3.35, 19.39], [3.16, 0.02, 21.03], [4.78, 1.1, 20.98], [4.82, 2.21, 22.57], [3.2, 3.27, 22.57], [3.13, 0.39, 24.26], [4.9, 1.18, 24.19], [4.77, 6.96, 6.9], [0.0, 7.86, 6.67], [3.18, 4.51, 8.23], [4.77, 5.61, 8.27], [4.77, 6.75, 9.88], [3.18, 7.88, 9.86], [3.18, 4.5, 11.45], [4.77, 5.62, 11.45], [4.77, 6.74, 13.04], [3.18, 7.87, 13.04], [6.36, 4.5, 14.63], [4.77, 5.62, 14.63], [4.77, 6.74, 16.22], [6.36, 7.87, 16.22], [3.18, 4.5, 17.81], [4.77, 5.62, 17.81], [4.76, 6.76, 19.37], [3.17, 7.89, 19.42], [3.17, 4.46, 20.97], [4.74, 5.62, 20.94], [4.72, 6.83, 22.44], [3.16, 7.96, 22.7], [3.33, 4.56, 23.97], [4.77, 5.81, 24.02], [5.64, 1.49, 43.41], [5.79, 3.63, 43.73], [1.42, 2.24, 43.68], [4.63, 4.46, 42.18], [4.52, 2.28, 41.92], [0.33, 0.76, 41.89], [5.96, 1.25, 40.0], [6.29, 3.26, 39.98], [2.05, 1.81, 40.16], [4.98, 4.2, 38.35], [4.73, 2.13, 38.35], [0.51, 0.63, 38.35], [6.01, 1.22, 36.6], [6.27, 3.29, 36.6], [2.01, 1.8, 36.6], [4.98, 4.2, 34.84], [4.73, 2.13, 34.85], [0.51, 0.63, 34.84], [6.01, 1.22, 33.09], [6.27, 3.29, 33.09], [2.01, 1.8, 33.09], [4.98, 4.2, 31.34], [4.73, 2.13, 31.34], [0.51, 0.63, 31.34], [6.08, 1.11, 29.55], [6.12, 3.17, 29.41], [1.98, 1.82, 29.53], [4.87, 4.19, 27.78], [4.71, 2.12, 27.35], [0.43, 0.54, 27.65], [6.3, 1.67, 25.97], [6.23, 3.71, 25.72], [1.81, 2.33, 26.54], [1.4, 4.49, 43.41], [1.56, 6.63, 43.73], [3.54, 5.24, 43.68], [0.39, 7.46, 42.18], [0.28, 5.28, 41.92], [2.45, 3.76, 41.89], [1.72, 4.24, 40.0], [2.05, 6.26, 39.98], [4.17, 4.8, 40.16], [0.74, 7.2, 38.35], [0.49, 5.13, 38.35], [2.62, 3.63, 38.35], [1.77, 4.22, 36.6], [2.03, 6.29, 36.6], [4.13, 4.8, 36.6], [0.74, 7.2, 34.84], [0.49, 5.13, 34.85], [2.62, 3.63, 34.84], [1.77, 4.22, 33.09], [2.03, 6.29, 33.09], [4.13, 4.8, 33.09], [0.74, 7.2, 31.34], [0.49, 5.13, 31.34], [2.62, 3.63, 31.34], [1.58, 4.18, 29.68], [2.12, 6.13, 29.87], [4.5, 5.04, 29.57], [0.63, 7.38, 27.61], [0.45, 5.13, 27.9], [2.83, 4.0, 28.13], [1.75, 4.46, 26.43], [2.12, 6.48, 26.55], [3.74, 4.55, 25.92], [3.52, 7.49, 43.41], [3.68, 0.63, 43.73], [5.66, 8.24, 43.68], [2.51, 1.46, 42.18], [2.4, 8.28, 41.92], [4.57, 6.76, 41.89], [3.84, 7.24, 40.0], [4.17, 0.27, 39.98], [6.29, 7.8, 40.16], [2.86, 1.2, 38.35], [2.61, 8.13, 38.35], [4.74, 6.62, 38.35], [3.89, 7.22, 36.6], [4.15, 0.29, 36.6], [6.25, 7.8, 36.6], [2.86, 1.2, 34.84], [2.61, 8.13, 34.85], [4.74, 6.62, 34.84], [3.89, 7.22, 33.09], [4.15, 0.29, 33.09], [6.25, 7.8, 33.09], [2.86, 1.2, 31.34], [2.61, 8.13, 31.34], [4.74, 6.62, 31.34], [3.85, 7.13, 29.57], [4.2, 0.38, 29.47], [6.26, 7.77, 29.53], [2.86, 1.03, 27.8], [2.39, 8.16, 28.39], [4.76, 6.59, 27.62], [4.03, 6.88, 25.84], [3.3, 8.77, 26.01], [6.02, 7.92, 25.7]], "relaxed_positions_A": [[1.59, 2.47, 6.9], [3.18, 3.36, 6.67], [0.0, 0.02, 8.23], [1.59, 1.12, 8.27], [1.59, 2.26, 9.88], [0.0, 3.38, 9.86], [0.0, 0.0, 11.45], [1.59, 1.12, 11.45], [1.59, 2.25, 13.04], [0.0, 3.37, 13.04], [3.18, 0.0, 14.63], [1.59, 1.12, 14.63], [1.59, 2.25, 16.22], [3.18, 3.37, 16.22], [0.0, 0.0, 17.81], [1.59, 1.12, 17.81], [1.59, 2.25, 19.39], [6.36, 3.37, 19.39], [0.03, 8.99, 20.94], [1.58, 1.15, 20.99], [1.51, 2.25, 22.63], [6.32, 3.41, 22.54], [6.3, 8.79, 24.0], [1.35, 1.1, 24.17], [1.59, 6.96, 6.9], [3.18, 7.86, 6.67], [0.0, 4.51, 8.23], [1.59, 5.61, 8.27], [1.59, 6.75, 9.88], [0.0, 7.88, 9.86], [0.0, 4.5, 11.45], [1.59, 5.62, 11.45], [1.59, 6.74, 13.04], [0.0, 7.87, 13.04], [3.18, 4.5, 14.63], [1.59, 5.62, 14.63], [1.59, 6.74, 16.22], [3.18, 7.87, 16.22], [0.0, 4.5, 17.81], [1.59, 5.62, 17.81], [1.6, 6.74, 19.41], [0.01, 7.85, 19.37], [6.36, 4.53, 20.96], [1.62, 5.62, 21.0], [1.65, 6.7, 22.65], [0.04, 7.77, 22.45], [6.29, 4.65, 24.01], [1.65, 5.42, 24.15], [4.77, 2.47, 6.9], [0.0, 3.36, 6.67], [3.18, 0.02, 8.23], [4.77, 1.12, 8.27], [4.77, 2.26, 9.88], [3.18, 3.38, 9.86], [3.18, 0.0, 11.45], [4.77, 1.12, 11.45], [4.77, 2.25, 13.04], [3.18, 3.37, 13.04], [6.36, 0.0, 14.63], [4.77, 1.12, 14.63], [4.77, 2.25, 16.22], [6.36, 3.37, 16.22], [3.18, 0.0, 17.81], [4.77, 1.12, 17.81], [4.77, 2.24, 19.4], [3.18, 3.36, 19.39], [3.16, 0.02, 21.03], [4.79, 1.1, 20.98], [4.83, 2.21, 22.58], [3.2, 3.27, 22.58], [3.13, 0.41, 24.26], [4.91, 1.18, 24.2], [4.77, 6.96, 6.9], [0.0, 7.86, 6.67], [3.18, 4.51, 8.23], [4.77, 5.61, 8.27], [4.77, 6.75, 9.88], [3.18, 7.88, 9.86], [3.18, 4.5, 11.45], [4.77, 5.62, 11.45], [4.77, 6.74, 13.04], [3.18, 7.87, 13.04], [6.36, 4.5, 14.63], [4.77, 5.62, 14.63], [4.77, 6.74, 16.22], [6.36, 7.87, 16.22], [3.18, 4.5, 17.81], [4.77, 5.62, 17.81], [4.76, 6.76, 19.37], [3.17, 7.89, 19.42], [3.18, 4.46, 20.97], [4.74, 5.62, 20.94], [4.73, 6.83, 22.45], [3.16, 7.97, 22.71], [3.33, 4.56, 23.98], [4.77, 5.81, 24.03], [5.63, 1.49, 43.42], [5.79, 3.63, 43.73], [1.41, 2.24, 43.69], [4.62, 4.46, 42.18], [4.51, 2.28, 41.93], [0.33, 0.76, 41.9], [5.95, 1.25, 40.01], [6.29, 3.26, 39.99], [2.04, 1.8, 40.16], [4.98, 4.2, 38.36], [4.72, 2.13, 38.36], [0.5, 0.63, 38.36], [6.0, 1.22, 36.6], [6.26, 3.29, 36.61], [2.01, 1.8, 36.6], [4.98, 4.2, 34.85], [4.72, 2.13, 34.85], [0.5, 0.63, 34.85], [6.0, 1.22, 33.1], [6.26, 3.29, 33.1], [2.01, 1.8, 33.1], [4.98, 4.2, 31.34], [4.72, 2.13, 31.34], [0.5, 0.63, 31.34], [6.08, 1.1, 29.55], [6.11, 3.17, 29.42], [1.97, 1.81, 29.53], [4.86, 4.19, 27.8], [4.7, 2.12, 27.35], [0.43, 0.53, 27.64], [6.29, 1.68, 25.98], [6.23, 3.72, 25.71], [1.81, 2.33, 26.55], [1.39, 4.49, 43.42], [1.55, 6.63, 43.73], [3.53, 5.24, 43.69], [0.38, 7.46, 42.18], [0.27, 5.28, 41.93], [2.45, 3.76, 41.9], [1.71, 4.24, 40.01], [2.05, 6.26, 39.99], [4.16, 4.8, 40.16], [0.74, 7.2, 38.36], [0.48, 5.13, 38.36], [2.62, 3.63, 38.36], [1.76, 4.22, 36.6], [2.02, 6.29, 36.61], [4.12, 4.8, 36.6], [0.74, 7.2, 34.85], [0.48, 5.13, 34.85], [2.62, 3.63, 34.85], [1.76, 4.22, 33.1], [2.02, 6.29, 33.1], [4.12, 4.8, 33.1], [0.74, 7.2, 31.34], [0.48, 5.13, 31.34], [2.62, 3.63, 31.34], [1.57, 4.19, 29.69], [2.11, 6.13, 29.87], [4.49, 5.04, 29.58], [0.63, 7.38, 27.62], [0.44, 5.13, 27.91], [2.82, 4.0, 28.15], [1.74, 4.46, 26.45], [2.12, 6.48, 26.57], [3.74, 4.56, 25.93], [3.51, 7.49, 43.42], [3.67, 0.63, 43.73], [5.65, 8.24, 43.69], [2.5, 1.46, 42.18], [2.39, 8.28, 41.93], [4.57, 6.75, 41.9], [3.83, 7.24, 40.01], [4.17, 0.27, 39.99], [6.28, 7.8, 40.16], [2.86, 1.2, 38.36], [2.6, 8.13, 38.36], [4.74, 6.62, 38.36], [3.88, 7.22, 36.6], [4.14, 0.29, 36.61], [6.24, 7.8, 36.6], [2.86, 1.2, 34.85], [2.6, 8.13, 34.85], [4.74, 6.62, 34.85], [3.88, 7.22, 33.1], [4.14, 0.29, 33.1], [6.24, 7.8, 33.1], [2.86, 1.2, 31.34], [2.6, 8.13, 31.34], [4.74, 6.62, 31.34], [3.84, 7.14, 29.57], [4.2, 0.38, 29.47], [6.25, 7.77, 29.54], [2.86, 1.03, 27.81], [2.38, 8.17, 28.4], [4.75, 6.6, 27.63], [4.02, 6.88, 25.85], [3.29, 8.78, 26.02], [6.01, 7.91, 25.7]], "largest_force_eV_per_A": 0.057}, "run_times": ["structure search with the learned potential PET-MAD and D3 (195 atoms): 594 s on 16 vCPUs (AMD EPYC).", "r²SCAN+rVV10 potentials and edges of a bulk crystal in our DFT code, 2 runs (2 to 6 atoms): 4 to 6 s each on 16 vCPUs (AMD EPYC).", "HSE06 band edges of a bulk crystal in our DFT code, 2 runs (2 to 6 atoms): 4 to 7 s each on 16 vCPUs (AMD EPYC).", "r²SCAN+rVV10 relaxation of a slab in our DFT code, 3 runs (96 to 195 atoms): 97 to 519 s each on 16 vCPUs (AMD EPYC).", "r²SCAN+rVV10 single point of a slab in our DFT code, 3 runs (96 to 195 atoms): 66 to 551 s each on 16 vCPUs (AMD EPYC, Intel Xeon)."]}